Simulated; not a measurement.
{"reaction": "Sc(Me-amd)Cp2 + OH → Sc(CH3NC(CH2)NCH3)Cp2 + H2O", "what": "Abstraction in the gas: OH takes H from C.", "abbreviations": {"Me-amd": "N,N'-dimethylacetamidinate, C4H9N2", "Cp": "cyclopentadienyl, C5H5"}, "about": "One reaction of two uncharged molecules in the gas. The first is a precursor for atomic layer or chemical vapour deposition, a fragment of one or the product of its earlier exchanges, and the other a co-reactant, etchant, by-product or radical that it may meet. Such reactions run where doses overlap, and are only analogues of those on a surface. The reaction was listed by rule, so the same pair may react faster in another way, and its molecules may never have been made. Each is taken as a monomer, though some, such as BH3 and many of Al's, dimerise. Formulas show which atoms are joined, and no multiple bonds.", "method": {"program": "PySCF 2.15.1, in Gaussian basis sets with density fitting. Elements beyond Kr have scalar-relativistic core potentials, and lighter ones no relativity.", "search": "The learned potential OrbMol-v2 searched each molecule's shapes, conformers and spins. It sought the path from random guesses with the bonds half made, and by drawing the free molecules together, and followed each saddle down on both sides. Isomers of one complex are taken to interconvert freely.", "structures": "The lowest few forms of each molecule and the lowest path's saddles were relaxed in ωB97X-D3(BJ), in def2-TZVP with def2-SVP on C and H. So were that path's intermediates, and the reactants' complex and the deepest one where the potential binds them by over 34 kJ/mol, in one whole spin. That functional also gave the harmonic vibrations (by finite differences), the dipoles, the Mayer bond orders and the Hirshfeld charges, whose free atoms are spherical, spin-restricted Hartree–Fock ones.", "energies": "Single points on those structures in def2-TZVPD, with no counterpoise correction. ωB97M-V is the main method, and each molecule has the spin that is lowest in it. Open shells are unrestricted, and so is a singlet saddle, pair's complex or molecule with a partly filled d shell, where ωB97X-D3(BJ) finds that lower. Those states were tested for stability only in that functional, from which the others start. The d⁰ molecules of Cr, Ru and Os were tested too, unless a doubt says otherwise, but are taken as open shells only where all four functionals prefer that by 8 kJ/mol or more, since exact exchange favours it. Other singlet molecules are restricted and untested. r²SCAN has no exact exchange, and usually puts barriers too low. Spin–orbit coupling is left out, but for the levels of free O, OH and halogen atoms, which are from separate first-order PBE0 runs in our DFT code.", "thermal_terms": "Ideal gases at 1 bar, of rigid rotors with unscaled harmonic vibrations, each in one conformer. The entropy of modes under about 100 cm⁻¹ is damped by Grimme's formula. All the methods share these terms.", "rates": "Transition-state theory from the free reactants over each saddle, with Eckart's tunnelling. That is in series with their meeting, as hard spheres 5 Å across, and with the products' parting, by detailed balance with such a meeting (or for a single product, with its falling apart at kT/h). They're forward rates, in the limit of high pressure, with any complex in a steady state. An error of 10 kJ/mol changes one eightfold at 300 °C. The shared entropies' error can be tenfold too, and isn't in the spread."}, "known_errors": ["Against measurements on small molecules, ωB97M-V missed three of our five marks. Its reaction enthalpies are off by 7 kJ/mol on average (8%) in 27 cases with no transition metal, which passed, and by 20 (24%) in 14 with one, which missed. Its 16 rates of abstraction are off threefold on average, which passed. Its 12 other rates are off twentyfold, and their changes between like cases by 106%, which missed. The worst are its only two of transition metals: Ti(NMe2)4 with NH3 is ten million times too slow, for no known reason, and Fe(CO)4 with H2, which changes spin, 20,000 times too fast. Its 20 activation energies are off by 7 kJ/mol (42%), which missed. In that order CCSD(T), which lacks that Ti case, is off by 6%, 16%, elevenfold, eightfold and 21%. Four more cases have no calculated rate. Nearly all the rates are of silanes and germanes, and none is of Mo, W, Ru, Rh or Ir, nor of an exchange between centres, a silylation, an addition to an oxo or a transfer of O.", "In 47 random cases with a rate, most of them small, a separate search from other random starts gave one over ten times higher in 1 (2%), by 300,000 times, and over ten times lower in 2.", "DFT refines only the potential's lowest saddle for a stage, unless that fails. "], "molecules": {"Sc(Me-amd)Cp2": {"spin": "singlet", "reacting_bonds": ["C–H 1.10 Å, order 0.94"], "charges_e": ["Sc +0.42", "C -0.10"], "dipole_D": 2.59, "symmetry_number": 1}, "OH": {"spin": "doublet", "dipole_D": 1.75, "symmetry_number": 1}, "Sc(CH3NC(CH2)NCH3)Cp2": {"spin": "doublet", "charges_e": ["Sc +0.42"], "dipole_D": 2.46, "symmetry_number": 2}, "H2O": {"spin": "singlet", "reacting_bonds": ["O–H 0.96 Å, order 1.00"], "dipole_D": 2.05, "symmetry_number": 2}}, "reaction_enthalpy_at_298_K_kJ_mol": {"ωB97M-V": -84.9, "PW6B95-D3(BJ)": -89.5, "PBE0-D3(BJ)": -90.2, "r²SCAN-D4": -99.9, "range": "15.0 kJ/mol, 16% of their mean size", "signs": "agree"}, "of_which_zero_point_kJ_mol": -2.0, "reaction_entropy_at_298_K_J_mol_K": -3.9, "ωB97M-V_reaction_free_energy_at_1_bar_kJ_mol": {"100 °C": -83.8, "200 °C": -84.0, "300 °C": -84.4, "400 °C": -84.8}, "paths": [{"whole_spin": "doublet", "tries": 224, "path": "The lowest found. A lower one may exist.", "stages": [{"saddle_between": "the reactants' complex and the products' complex, by descents on the potential, whose saddle is like this one", "imaginary_mode_cm-1": "979i", "enthalpy_over_the_free_reactants_at_298_K_kJ_mol": {"ωB97M-V": -1.6, "PW6B95-D3(BJ)": -13.2, "PBE0-D3(BJ)": -16.7, "r²SCAN-D4": -33.0, "range": "31.4 kJ/mol, 195% of their mean size", "signs": "too near zero to tell"}, "of_which_zero_point_kJ_mol": -4.1, "entropy_at_298_K_J_mol_K": -154.4, "parting": ["C–H 1.21 Å, order 0.69"], "forming": ["O–H 1.34 Å, order 0.34"], "other_bonds_between_the_two": ["C–O 2.53 Å, order 0.12"], "charge_on_the_first_reactants_atoms_e": 0.08, "spin_on_them": 0.35, "structure_Å": "Sc 0.00 0.00 0.00; C -0.74 1.72 -2.91; H -1.59 2.43 -2.87; H -0.69 1.31 -3.93; H 0.18 2.31 -2.75; N -0.82 0.69 -1.90; C -1.85 -0.13 -1.80; C -3.06 -0.02 -2.68; H -2.85 0.35 -3.69; H -3.73 0.85 -2.18; H -3.71 -0.90 -2.69; N -1.77 -0.99 -0.79; C -2.87 -1.85 -0.42; H -2.59 -2.42 0.48; H -3.79 -1.28 -0.16; H -3.13 -2.58 -1.20; C 2.20 -0.33 -1.09; H 2.56 0.44 -1.76; C 1.39 -1.44 -1.46; H 1.00 -1.64 -2.46; C 1.11 -2.19 -0.30; H 0.49 -3.08 -0.25; C 1.74 -1.55 0.80; H 1.71 -1.89 1.84; C 2.42 -0.41 0.31; H 3.00 0.30 0.90; C 0.33 2.05 1.34; H 1.19 2.69 1.11; C 0.32 0.97 2.26; H 1.16 0.63 2.86; C -0.97 0.40 2.25; H -1.30 -0.46 2.84; C -1.77 1.14 1.33; H -2.82 0.94 1.10; C -0.97 2.15 0.78; H -1.27 2.89 0.03; O -4.18 1.87 -1.43; H -3.35 2.04 -0.94"}], "lowest_complexes_found": [{"what": "the reactants' complex", "enthalpy_over_the_free_reactants_at_298_K_kJ_mol": {"ωB97M-V": -26.5, "PW6B95-D3(BJ)": -35.2, "PBE0-D3(BJ)": -30.1, "r²SCAN-D4": -46.5, "range": "20.0 kJ/mol, 58% of their mean size", "signs": "agree"}, "entropy_at_298_K_J_mol_K": -152.2, "parting": ["C–H 1.10 Å, order 0.94"], "forming": ["O–H 2.69 Å, order 0.00"], "other_bonds_between_the_two": ["N–O 2.31 Å, order 0.21"], "charge_on_the_first_reactants_atoms_e": 0.13, "spin_on_them": 0.23}]}], "rates": {"°C": [100, 200, 300, 400], "log10_rate_constant_cm3_per_molecule_and_s": {"ωB97M-V": [-14.1, -14.1, -13.9, -13.8], "PW6B95-D3(BJ)": [-12.6, -12.8, -12.9, -13.0], "PBE0-D3(BJ)": [-12.1, -12.5, -12.6, -12.7], "r²SCAN-D4": [-10.0, -10.7, -11.1, -11.4], "range": [4.1, 3.4, 2.8, 2.4]}, "ωB97M-V_log10_chance_per_collision": [-4.9, -4.8, -4.8, -4.7], "ωB97M-V_limited_at_300_°C_by": "a saddle", "ωB97M-V_tunnelling_factor_at_the_highest_saddle": [1.3, 1.2, 1.1, 1.1]}, "run_times": ["search over shapes, conformers and spins, with the learned potential OrbMol-v2, 2 runs (35 to 36 atoms): 232 to 373 s each on 16 vCPUs (AMD EPYC, Intel Xeon).", "ωB97X-D3(BJ) relaxations and vibrations, and single points in four functionals, in PySCF, 2 runs (35 to 36 atoms): 10,709 to 14,520 s each on 16 vCPUs (AMD EPYC).", "search over shapes, conformers and spins, with the learned potential OrbMol-v2, 2 runs (2 to 3 atoms): 9 to 13 s each on 4 vCPUs (Intel Xeon).", "ωB97X-D3(BJ) relaxations and vibrations, and single points in four functionals, in PySCF, 2 runs (2 to 3 atoms): 7 to 18 s each on 4 vCPUs (AMD EPYC).", "search for a reaction's path, with the learned potential OrbMol-v2, 2 runs (38 atoms): 2,332 to 2,511 s each on 16 vCPUs (AMD EPYC).", "ωB97X-D3(BJ) saddle search and vibrations, and single points in four functionals, in PySCF (38 atoms): 10,441 s on 32 vCPUs (AMD EPYC).", "ωB97X-D3(BJ) relaxation of a complex, its vibrations, and single points in four functionals, in PySCF (38 atoms): 20,448 s on 32 vCPUs (AMD EPYC)."]}